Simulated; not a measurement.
{"material": "Pm-3m MgPd(100) on Aea2 Si₂CN₄(100)", "family": "metals on semiconductors and insulators", "design": {"substrate": "Si2CN4", "film": "MgPd", "fit": 1}, "method": "One abrupt interface between two stoichiometric slabs in vacuum, at 0 K, with the film strained to the substrate. Indices are on the axes of each space group's standard setting. Each crystal was relaxed beforehand in r²SCAN+rVV10 in VASP. The learned potential PET-MAD ranked its faces and endings, and with D3 chose the arrangement, and but for magnetic metals and some other magnets set the film's thinning and inner displacements and each slab's far face, which DFT holds as they are. r²SCAN+rVV10 in our DFT code (PAW, 480 eV, dipole correction) relaxed up to 6 Å on each side of the interface, and the same atoms of each slab alone, for up to three pairs of endings. The values are those of the pair with the highest work of separation less the cost of its two cuts, which is the potential's less what the bare slabs gain in DFT. Band edges are those of the unstrained bulk crystals in HSE06, plus any spin–orbit shift from r²SCAN in VASP, lined up by the atoms' potentials in each slab's middle, and followed to the interface along any field there.", "check_against_measurements": {"summary": "The barriers were compared with published measurements on 249 pairs, whatever face was measured and with a pair's two barriers related by its measured gap, and were 0.45 eV off for electrons and 0.53 for holes (root mean square), with the largest misses on wide gaps. Their differences between two substrates under one metal beat predicting none, though for electrons only narrowly without the gaps of over 5 eV, but those between two metals on one substrate didn't: they were 0.44 eV off against 0.38, though 70% of those measured at 0.2 eV or more had the right sign. The works were compared with those of 62 pairs, mostly from liquid drops on ceramics or glass and then raised by 28% (the median by which the solid metals' calculated surface energies exceed their liquids' measured surface tensions), and were 0.76 J/m² too high on average, most of all on nitrides, SiC and diamond, and their differences were worse than predicting none (1.04 against 0.54 J/m²). The dipole is unchecked. Where two metals' barriers were calculated to differ by 0.65 eV or more, the measured difference was typically a third of that, so a ranking of metals is the calculation's, and may not hold in real contacts. The 25 electron barriers that were calculated at 0.6 eV or less, with 1.5 eV or more for holes, were 0.5 eV too low on average. About a fifth of the library was added after this comparison: most of its magnets, ordered alloys and semimetals, every crystal of over 24 atoms, and those with Pr, Nd or a noble gas. Eleven electron barriers with those metals, seven of them Cr's, were then 0.77 eV off, or 0.43 without Cr on BN, which was 2.2 eV too low. Three more were stopped unfinished.", "properties": {"electron barrier": {"bar": "missed, with an error in a change of substrate of 0.63 eV, against a bar of 0.40 and 1.31 for predicting no change", "least_change_taken_as_resolved": "0.65 eV"}, "hole barrier": {"bar": "missed, with an error in a change of substrate of 0.80 eV, against a bar of 0.40 and 1.71 for predicting no change", "least_change_taken_as_resolved": "0.8 eV"}}, "failed": {"a barrier's change between two metals on one substrate": "an error of 0.44 eV, against a bar of 0.40 and 0.38 for predicting no change", "work of separation": "an error in a change of 1.04 J/m², against a bar of 0.45 and 0.54 for predicting no change"}}, "known_limit": "Against measurements of liquid metals on crystals with a gap, this method's works of separation did worse than predicting no change. They are those of ideal, clean faces, and can be many times the measured ones, above all on diamond, SiC and nitrides. Our DFT code often warns that a k-mesh, which is shifted off Γ, lacks the crystal's symmetry. For 107 bulk crystals with that warning, the HSE06 gaps were within 0.1 eV of VASP's. Its effect on the slabs is untested.", "warnings": ["Nothing tests how far the two crystals would react in time, or whether this interface could be grown. Other faces, endings or oxygen contents can give very different values."], "substrate": {"formula": "Si2CN4", "space_group": "Aea2", "lattice_lengths_A": [5.447, 13.937, 4.835], "face": "(100)", "cells_in_the_ending": 1, "outer_planes_before_relaxing": "SiN, CN₂ at 0.7 Å, SiN at 1.3 Å, SiN at 2.8 Å", "on_the_relaxed_bare_face": "each element's outermost atom lies at a depth of 0.0 Å for N, 0.4 Å for C and 0.5 Å for Si", "hse06_gap_eV": 5.77, "r2scan_rvv10_gap_without_spin_orbit_coupling_eV": 4.9, "spin_orbit_coupling_included": false, "bare_ionisation_energy_eV": 7.69, "bare_electron_affinity_eV": 1.92}, "film": {"formula": "MgPd", "space_group": "Pm-3m", "lattice_lengths_A": [3.142, 3.142, 3.142], "face": "(100)", "cells_in_the_ending": 1, "outer_planes_before_relaxing": "Pd, Mg at 1.6 Å", "on_the_relaxed_bare_face": "each element's outermost atom lies at a depth of 0.0 Å for Pd and 1.4 Å for Mg", "note": "The lattice lengths are the unstrained crystal's, and the bare levels the strained film's.", "bare_work_function_eV": 4.49}, "fit": "10 cells of MgPd(100) on 3 of Si₂CN₄(100), with [013] along [01-3], in 101.1 Å² and 227 atoms; the film is strained by +3.2% and −0.8% in the plane and −1.5% along its normal", "values": {"electron_barrier_eV": 3.31, "hole_barrier_eV": 2.46, "work_of_separation_J_per_m2": 1.4, "shortest_distance_across_A": 2.12, "interface_dipole_eV": -0.74}, "standard_errors": {}, "definitions": {"electron_barrier_eV": "The substrate's conduction edge less the Fermi level.", "hole_barrier_eV": "The Fermi level less the substrate's valence edge.", "work_of_separation_J_per_m2": "The energy to part the interface into two relaxed slabs, with the film still strained.", "shortest_distance_across_A": "The shortest distance between an atom of the substrate and one of the film.", "interface_dipole_eV": "How far joining raises the film's levels against the substrate's, from where a common vacuum level puts them."}, "search": ["the learned potential PET-MAD, with D3's dispersion, relaxed 32 placings of 2 pairs of endings, and has a work of separation of 1.43 J/m² for this one", "Si₂CN₄ ends, before relaxing and in one cell of its face, in SiN, CN₂ at 0.7 Å, SiN at 1.3 Å, SiN at 2.8 Å", "MgPd ends, before relaxing and in one cell of its face, in Pd, Mg at 1.6 Å"], "other_endings": ["in the same DFT with MgPd ending in Mg, Pd at 1.6 Å, which ranks 0.05 J/m² behind: electron barrier 2.88 eV, hole barrier 2.89 eV, dipole −1.79 eV and work of separation 1.33 J/m², with a bare work function of 3.01 eV for MgPd and Mg–N nearest across (its joined cell's furthest atom, of Mg, moved 0.93 Å)"], "bonding": "shortest distance across 2.12 Å (Pd–N, the film's atom first); contacts within 1.17 times their covalent radii and 0.7 Å of both atoms' shortest: Pd–N 6.9 per nm² at 2.12–2.45 Å, Pd–Si 4.9 per nm² at 2.33–2.78 Å", "structure": {"cell_A": [[7.253, 6.968, 0.0], [-7.253, 6.968, 0.0], [0.0, 0.0, 43.2]], "symbols": "N Si N C N Si N N Si N C N Si N N Si N C N Si N N Si N C N Si N N Si N C N Si N N Si N C N Si N N Si N C N Si N N Si N C N Si N N Si N C N Si N N Si N C N Si N N Si N C N Si N N Si N C N Si N N Si N C N Si N N Si N C N Si N N Si N C N Si N N Si N C N Si N N Si N C N Si N N Si N C N Si N N Si N C N Si N N Si N C N Si N N Si N C N Si N Mg Pd Mg Pd Mg Pd Mg Pd Mg Pd Mg Pd Mg Pd Mg Pd Mg Pd Mg Pd Mg Pd Mg Pd Mg Pd Mg Pd Mg Pd Mg Pd Mg Pd Mg Pd Mg Pd Mg Pd Mg Pd Mg Pd Mg Pd Mg Pd Mg Pd Mg Pd Mg Pd Mg Pd Mg Pd Mg Pd Mg Pd Mg Pd Mg Pd Mg Pd Mg Pd Mg Pd Mg Pd Mg Pd Mg Pd Mg Pd", "substrate_atoms": 147, "positions_from_the_learned_potential_A": [[1.68, 9.65, 6.64], [0.19, 9.3, 7.14], [-0.53, 7.8, 7.07], [-0.29, 6.6, 7.1], [-4.99, 5.42, 7.13], [2.4, 10.76, 7.66], [-0.75, 10.46, 7.94], [1.68, 10.71, 9.28], [0.0, 11.07, 9.39], [-0.27, 12.73, 9.58], [2.2, 6.93, 9.88], [2.19, 8.1, 10.16], [2.42, 9.76, 10.5], [-0.75, 10.16, 10.66], [1.68, 10.14, 12.01], [0.01, 9.78, 12.17], [-0.27, 8.16, 12.55], [-0.24, 6.97, 12.69], [-5.11, 5.77, 12.83], [2.42, 11.12, 13.22], [-0.74, 10.77, 13.37], [1.68, 10.77, 14.74], [0.01, 11.12, 14.89], [-0.27, 12.74, 15.28], [2.18, 6.97, 15.42], [2.14, 8.16, 15.56], [2.42, 9.78, 15.94], [-0.74, 10.14, 16.1], [1.68, 10.14, 17.46], [0.01, 9.78, 17.61], [-0.27, 8.16, 18.0], [-0.24, 6.97, 18.14], [-5.11, 5.77, 18.28], [2.42, 11.12, 18.67], [-0.74, 10.77, 18.82], [1.69, 10.75, 20.19], [0.02, 11.15, 20.33], [-0.2, 12.79, 20.7], [2.18, 7.0, 20.92], [2.1, 8.15, 21.26], [2.42, 9.8, 21.44], [-0.72, 10.15, 21.53], [1.66, 10.29, 22.94], [-0.04, 10.0, 23.12], [-0.21, 8.35, 23.69], [0.07, 7.16, 23.57], [-5.46, 5.91, 23.92], [2.49, 11.33, 24.02], [-0.82, 11.09, 24.12], [-3.15, 9.65, 6.64], [-4.64, 9.3, 7.14], [-5.37, 7.8, 7.07], [-5.12, 6.6, 7.1], [4.68, 5.42, 7.13], [-2.44, 10.76, 7.66], [1.66, 3.5, 7.94], [-3.16, 10.71, 9.28], [2.42, 4.1, 9.39], [2.15, 5.76, 9.58], [-2.63, 6.93, 9.88], [-2.65, 8.1, 10.16], [-2.41, 9.76, 10.5], [1.67, 3.19, 10.66], [-3.15, 10.14, 12.01], [2.42, 2.82, 12.17], [-5.11, 8.16, 12.55], [-5.08, 6.97, 12.69], [4.56, 5.77, 12.83], [-2.41, 11.12, 13.22], [1.68, 3.8, 13.37], [-3.15, 10.77, 14.74], [2.42, 4.15, 14.89], [2.14, 5.77, 15.28], [-2.66, 6.97, 15.42], [-2.69, 8.16, 15.56], [-2.41, 9.78, 15.94], [1.68, 3.17, 16.1], [-3.15, 10.14, 17.46], [2.42, 2.82, 17.61], [-5.11, 8.16, 18.0], [-5.08, 6.97, 18.14], [4.56, 5.77, 18.28], [-2.41, 11.12, 18.67], [1.68, 3.8, 18.82], [-3.16, 10.76, 20.18], [2.43, 4.19, 20.31], [2.2, 5.84, 20.62], [-2.62, 6.96, 20.88], [-2.59, 8.15, 21.02], [-2.39, 9.79, 21.37], [1.66, 3.26, 21.53], [-3.18, 10.2, 22.86], [2.42, 2.86, 23.02], [-4.92, 8.11, 23.09], [-5.15, 7.02, 23.49], [4.43, 5.97, 23.28], [-2.47, 11.36, 23.93], [1.64, 3.56, 24.35], [-0.73, 2.68, 6.64], [-2.22, 2.33, 7.14], [4.3, 7.8, 7.07], [4.55, 6.6, 7.1], [-0.15, 5.42, 7.13], [-0.02, 3.79, 7.66], [-3.17, 3.5, 7.94], [-0.74, 3.74, 9.28], [-2.42, 4.1, 9.39], [-2.69, 5.76, 9.58], [7.04, 6.93, 9.88], [-0.23, 1.13, 10.16], [0.0, 2.79, 10.5], [-3.16, 3.19, 10.66], [-0.74, 3.17, 12.01], [-2.41, 2.82, 12.17], [4.56, 8.16, 12.55], [4.59, 6.97, 12.69], [-0.27, 5.77, 12.83], [0.01, 4.15, 13.22], [-3.15, 3.8, 13.37], [-0.74, 3.8, 14.74], [-2.41, 4.15, 14.89], [-2.69, 5.77, 15.28], [7.01, 6.97, 15.42], [-0.27, 1.2, 15.56], [0.01, 2.82, 15.94], [-3.15, 3.17, 16.1], [-0.74, 3.17, 17.46], [-2.41, 2.82, 17.61], [4.56, 8.16, 18.0], [4.59, 6.97, 18.14], [-0.27, 5.77, 18.28], [0.01, 4.15, 18.67], [-3.15, 3.8, 18.82], [-0.75, 3.79, 20.18], [-2.43, 4.15, 20.34], [-2.72, 5.76, 20.78], [7.04, 7.0, 20.93], [-0.28, 1.21, 21.21], [-0.01, 2.88, 21.42], [-3.14, 3.14, 21.56], [-0.73, 3.37, 22.92], [-2.4, 3.01, 23.13], [4.61, 8.35, 23.74], [4.55, 7.16, 23.47], [0.36, 5.99, 23.55], [0.13, 4.33, 24.11], [-3.1, 4.15, 24.18], [0.91, 11.25, 36.56], [0.19, 9.16, 35.12], [0.91, 11.25, 33.53], [0.19, 9.16, 31.99], [0.91, 11.24, 30.47], [0.16, 9.1, 28.96], [0.93, 11.16, 27.49], [0.18, 9.09, 26.0], [-1.99, 9.86, 36.56], [-2.71, 7.77, 35.12], [-1.99, 9.86, 33.53], [-2.71, 7.76, 31.99], [-2.0, 9.86, 30.46], [-2.7, 7.77, 28.93], [-2.01, 9.83, 27.39], [-2.68, 7.74, 25.99], [-4.89, 8.46, 36.56], [-5.62, 6.37, 35.12], [-4.89, 8.46, 33.53], [-5.61, 6.37, 31.99], [-4.87, 8.47, 30.45], [-5.65, 6.4, 28.94], [-4.86, 8.51, 27.28], [-5.69, 6.28, 26.11], [2.36, 8.46, 36.56], [1.64, 6.37, 35.12], [2.36, 8.46, 33.53], [1.64, 6.37, 31.99], [2.35, 8.45, 30.47], [1.63, 6.33, 28.93], [2.32, 8.42, 27.44], [1.72, 6.4, 25.97], [-0.54, 7.07, 36.56], [-1.26, 4.98, 35.12], [-0.54, 7.07, 33.53], [-1.26, 4.98, 31.99], [-0.54, 7.05, 30.46], [-1.28, 4.99, 28.95], [-0.54, 6.97, 27.3], [-1.45, 4.8, 25.78], [-3.44, 5.68, 36.56], [3.09, 10.55, 35.12], [-3.44, 5.67, 33.53], [3.09, 10.55, 31.99], [-3.46, 5.68, 30.47], [3.12, 10.53, 28.99], [-3.49, 5.72, 27.44], [3.09, 10.52, 26.14], [3.82, 5.68, 36.56], [3.09, 3.58, 35.12], [3.81, 5.67, 33.53], [3.09, 3.58, 31.99], [3.81, 5.68, 30.46], [3.07, 3.61, 28.92], [3.88, 5.74, 27.39], [3.31, 3.86, 25.76], [0.91, 4.28, 36.56], [0.19, 2.19, 35.12], [0.91, 4.28, 33.53], [0.19, 2.19, 31.99], [0.91, 4.28, 30.45], [0.25, 2.2, 28.93], [0.88, 4.31, 27.28], [0.22, 2.24, 25.91], [-1.99, 2.89, 36.56], [4.54, 7.77, 35.12], [-1.99, 2.89, 33.53], [4.54, 7.76, 31.99], [-1.96, 2.89, 30.48], [4.53, 7.79, 28.96], [-1.88, 2.88, 27.46], [4.52, 7.93, 26.04], [6.72, 7.07, 36.56], [-1.26, 11.95, 35.12], [6.71, 7.07, 33.53], [-1.26, 11.95, 31.99], [6.71, 7.08, 30.47], [-1.26, 11.96, 28.96], [6.68, 7.12, 27.37], [-1.16, 11.84, 26.11]], "relaxed_positions_A": [[1.68, 9.65, 6.64], [0.19, 9.3, 7.14], [-0.53, 7.8, 7.07], [-0.29, 6.6, 7.1], [-4.99, 5.42, 7.13], [2.4, 10.76, 7.66], [-0.75, 10.46, 7.94], [1.68, 10.71, 9.28], [0.0, 11.07, 9.39], [-0.27, 12.73, 9.58], [2.2, 6.93, 9.88], [2.19, 8.1, 10.16], [2.42, 9.76, 10.5], [-0.75, 10.16, 10.66], [1.68, 10.14, 12.01], [0.01, 9.78, 12.17], [-0.27, 8.16, 12.55], [-0.24, 6.97, 12.69], [-5.11, 5.77, 12.83], [2.42, 11.12, 13.22], [-0.74, 10.77, 13.37], [1.68, 10.77, 14.74], [0.01, 11.12, 14.89], [-0.27, 12.74, 15.28], [2.18, 6.97, 15.42], [2.14, 8.16, 15.56], [2.42, 9.78, 15.94], [-0.74, 10.14, 16.1], [1.68, 10.14, 17.46], [0.01, 9.78, 17.61], [-0.27, 8.16, 18.0], [-0.24, 6.97, 18.14], [-5.11, 5.77, 18.28], [2.42, 11.12, 18.67], [-0.74, 10.77, 18.82], [1.69, 10.75, 20.19], [0.02, 11.15, 20.33], [-0.21, 12.8, 20.69], [2.17, 7.01, 20.92], [2.08, 8.16, 21.26], [2.41, 9.81, 21.45], [-0.72, 10.15, 21.54], [1.65, 10.32, 22.94], [-0.05, 10.0, 23.13], [-0.19, 8.36, 23.73], [0.08, 7.17, 23.55], [-5.41, 5.92, 23.97], [2.47, 11.3, 24.07], [-0.85, 11.08, 24.13], [-3.15, 9.65, 6.64], [-4.64, 9.3, 7.14], [-5.37, 7.8, 7.07], [-5.12, 6.6, 7.1], [4.68, 5.42, 7.13], [-2.44, 10.76, 7.66], [1.66, 3.5, 7.94], [-3.16, 10.71, 9.28], [2.42, 4.1, 9.39], [2.15, 5.76, 9.58], [-2.63, 6.93, 9.88], [-2.65, 8.1, 10.16], [-2.41, 9.76, 10.5], [1.67, 3.19, 10.66], [-3.15, 10.14, 12.01], [2.42, 2.82, 12.17], [-5.11, 8.16, 12.55], [-5.08, 6.97, 12.69], [4.56, 5.77, 12.83], [-2.41, 11.12, 13.22], [1.68, 3.8, 13.37], [-3.15, 10.77, 14.74], [2.42, 4.15, 14.89], [2.14, 5.77, 15.28], [-2.66, 6.97, 15.42], [-2.69, 8.16, 15.56], [-2.41, 9.78, 15.94], [1.68, 3.17, 16.1], [-3.15, 10.14, 17.46], [2.42, 2.82, 17.61], [-5.11, 8.16, 18.0], [-5.08, 6.97, 18.14], [4.56, 5.77, 18.28], [-2.41, 11.12, 18.67], [1.68, 3.8, 18.82], [-3.16, 10.77, 20.17], [2.43, 4.2, 20.31], [2.2, 5.86, 20.59], [-2.64, 6.96, 20.87], [-2.6, 8.15, 20.99], [-2.39, 9.79, 21.37], [1.65, 3.28, 21.53], [-3.18, 10.18, 22.85], [2.41, 2.85, 23.01], [-4.96, 8.11, 23.06], [-5.15, 7.03, 23.51], [4.41, 5.95, 23.3], [-2.51, 11.34, 23.97], [1.65, 3.56, 24.34], [-0.73, 2.68, 6.64], [-2.22, 2.33, 7.14], [4.3, 7.8, 7.07], [4.55, 6.6, 7.1], [-0.15, 5.42, 7.13], [-0.02, 3.79, 7.66], [-3.17, 3.5, 7.94], [-0.74, 3.74, 9.28], [-2.42, 4.1, 9.39], [-2.69, 5.76, 9.58], [7.04, 6.93, 9.88], [-0.23, 1.13, 10.16], [0.0, 2.79, 10.5], [-3.16, 3.19, 10.66], [-0.74, 3.17, 12.01], [-2.41, 2.82, 12.17], [4.56, 8.16, 12.55], [4.59, 6.97, 12.69], [-0.27, 5.77, 12.83], [0.01, 4.15, 13.22], [-3.15, 3.8, 13.37], [-0.74, 3.8, 14.74], [-2.41, 4.15, 14.89], [-2.69, 5.77, 15.28], [7.01, 6.97, 15.42], [-0.27, 1.2, 15.56], [0.01, 2.82, 15.94], [-3.15, 3.17, 16.1], [-0.74, 3.17, 17.46], [-2.41, 2.82, 17.61], [4.56, 8.16, 18.0], [4.59, 6.97, 18.14], [-0.27, 5.77, 18.28], [0.01, 4.15, 18.67], [-3.15, 3.8, 18.82], [-0.76, 3.8, 20.17], [-2.43, 4.14, 20.35], [-2.74, 5.76, 20.77], [7.02, 7.01, 20.94], [-0.3, 1.22, 21.2], [-0.02, 2.89, 21.43], [-3.15, 3.14, 21.58], [-0.74, 3.37, 22.93], [-2.4, 2.99, 23.15], [4.59, 8.34, 23.76], [4.53, 7.13, 23.5], [0.33, 5.99, 23.45], [0.13, 4.35, 24.13], [-3.12, 4.11, 24.22], [0.92, 11.25, 36.59], [0.2, 9.16, 35.15], [0.92, 11.25, 33.56], [0.2, 9.16, 32.03], [0.92, 11.24, 30.48], [0.15, 9.1, 28.97], [0.94, 11.15, 27.5], [0.14, 9.08, 26.01], [-1.98, 9.86, 36.59], [-2.7, 7.76, 35.15], [-1.98, 9.85, 33.56], [-2.7, 7.76, 32.03], [-1.99, 9.87, 30.47], [-2.67, 7.76, 28.95], [-2.01, 9.84, 27.42], [-2.65, 7.73, 26.02], [-4.88, 8.46, 36.59], [-5.6, 6.37, 35.15], [-4.88, 8.46, 33.56], [-5.6, 6.37, 32.03], [-4.84, 8.47, 30.46], [-5.64, 6.39, 28.96], [-4.82, 8.51, 27.33], [-5.64, 6.28, 26.14], [2.37, 8.46, 36.59], [1.65, 6.37, 35.15], [2.37, 8.46, 33.56], [1.65, 6.37, 32.03], [2.35, 8.45, 30.49], [1.65, 6.34, 28.96], [2.31, 8.42, 27.44], [1.75, 6.38, 25.99], [-0.53, 7.07, 36.59], [-1.25, 4.98, 35.15], [-0.53, 7.07, 33.56], [-1.25, 4.98, 32.03], [-0.52, 7.05, 30.48], [-1.29, 4.99, 29.0], [-0.51, 6.95, 27.33], [-1.42, 4.79, 25.84], [-3.43, 5.68, 36.59], [3.1, 10.55, 35.15], [-3.43, 5.67, 33.56], [3.1, 10.55, 32.03], [-3.45, 5.68, 30.49], [3.14, 10.52, 29.0], [-3.46, 5.71, 27.49], [3.15, 10.52, 26.16], [3.83, 5.68, 36.59], [3.1, 3.58, 35.15], [3.82, 5.67, 33.56], [3.1, 3.58, 32.03], [3.83, 5.68, 30.48], [3.07, 3.62, 28.93], [3.89, 5.74, 27.4], [3.25, 3.86, 25.79], [0.92, 4.28, 36.59], [0.2, 2.19, 35.15], [0.92, 4.28, 33.56], [0.2, 2.19, 32.03], [0.92, 4.28, 30.47], [0.28, 2.18, 28.96], [0.87, 4.33, 27.34], [0.31, 2.25, 25.94], [-1.98, 2.89, 36.59], [4.55, 7.76, 35.15], [-1.98, 2.89, 33.56], [4.55, 7.76, 32.03], [-1.95, 2.88, 30.5], [4.53, 7.79, 28.97], [-1.83, 2.87, 27.5], [4.53, 7.94, 26.05], [6.73, 7.07, 36.59], [-1.25, 11.94, 35.15], [6.72, 7.07, 33.56], [-1.25, 11.94, 32.03], [6.72, 7.08, 30.48], [-1.24, 11.96, 28.97], [6.7, 7.11, 27.37], [-1.15, 11.82, 26.09]], "largest_force_eV_per_A": 0.075}, "run_times": ["structure search with the learned potential PET-MAD and D3 (227 atoms): 800 s on 16 vCPUs (AMD EPYC).", "r²SCAN+rVV10 potentials and edges of a bulk crystal in our DFT code (14 atoms): 5 s on 16 vCPUs (AMD EPYC).", "HSE06 band edges of a bulk crystal in our DFT code (14 atoms): 16 s on 16 vCPUs (AMD EPYC).", "r²SCAN+rVV10 relaxation of a slab in our DFT code, 5 runs (80 to 227 atoms): 33 to 864 s each on 16 vCPUs (AMD EPYC, Intel Xeon).", "r²SCAN+rVV10 single point of a slab in our DFT code, 5 runs (80 to 227 atoms): 82 to 1,031 s each on 16 vCPUs (AMD EPYC, Intel Xeon)."]}